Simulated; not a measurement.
{"reaction": "Ga(C2H5)3 + CH3OH → Ga(C2H5)2(CH3O) + C2H6", "what": "Protolysis in the gas: the CH3O of CH3OH takes the place of C2H5 on Ga, and that leaves with its H.", "about": "One reaction of two uncharged molecules in the gas. The first is a precursor for atomic layer or chemical vapour deposition, a fragment of one or the product of its earlier exchanges, and the other a co-reactant, etchant, by-product or radical that it may meet. Such reactions run where doses overlap, and are only analogues of those on a surface. The reaction was listed by rule, so the same pair may react faster in another way, and its molecules may never have been made. Each is taken as a monomer, though some, such as BH3 and many of Al's, dimerise. Formulas show which atoms are joined, and no multiple bonds.", "method": {"program": "PySCF 2.15.1, in Gaussian basis sets with density fitting. Elements beyond Kr have scalar-relativistic core potentials, and lighter ones no relativity.", "search": "The learned potential OrbMol-v2 searched each molecule's shapes, conformers and spins. It sought the path from random guesses with the bonds half made, and by drawing the free molecules together, and followed each saddle down on both sides. Isomers of one complex are taken to interconvert freely.", "structures": "The lowest few forms of each molecule and the lowest path's saddles were relaxed in ωB97X-D3(BJ), in def2-TZVP with def2-SVP on C and H. So were that path's intermediates, and the reactants' complex and the deepest one where the potential binds them by over 34 kJ/mol, in one whole spin. That functional also gave the harmonic vibrations (by finite differences), the dipoles, the Mayer bond orders and the Hirshfeld charges, whose free atoms are spherical, spin-restricted Hartree–Fock ones.", "energies": "Single points on those structures in def2-TZVPD, with no counterpoise correction. ωB97M-V is the main method, and each molecule has the spin that is lowest in it. Open shells are unrestricted, and so is a singlet saddle, pair's complex or molecule with a partly filled d shell, where ωB97X-D3(BJ) finds that lower. Those states were tested for stability only in that functional, from which the others start. The d⁰ molecules of Cr, Ru and Os were tested too, unless a doubt says otherwise, but are taken as open shells only where all four functionals prefer that by 8 kJ/mol or more, since exact exchange favours it. Other singlet molecules are restricted and untested. r²SCAN has no exact exchange, and usually puts barriers too low. Spin–orbit coupling is left out, but for the levels of free O, OH and halogen atoms, which are from separate first-order PBE0 runs in our DFT code.", "CCSD(T)": "On restricted Hartree–Fock orbitals with a frozen core, in def2-TZVPP, plus MP2's change on going to def2-QZVPP. It isn't extrapolated to a complete basis. Transition metals' outer s and p shells, and the d shells of Ga to Br and In to I, are correlated in these valence bases with no counterpoise correction, which overbinds their saddles and complexes (by up to 26 kJ/mol, or 39%, in a few tests in MP2).", "thermal_terms": "Ideal gases at 1 bar, of rigid rotors with unscaled harmonic vibrations, each in one conformer. The entropy of modes under about 100 cm⁻¹ is damped by Grimme's formula. All the methods share these terms.", "rates": "Transition-state theory from the free reactants over each saddle, with Eckart's tunnelling. That is in series with their meeting, as hard spheres 5 Å across, and with the products' parting, by detailed balance with such a meeting (or for a single product, with its falling apart at kT/h). They're forward rates, in the limit of high pressure, with any complex in a steady state. An error of 10 kJ/mol changes one eightfold at 300 °C. The shared entropies' error can be tenfold too, and isn't in the spread."}, "known_errors": ["Against measurements on small molecules, ωB97M-V missed three of our five marks. Its reaction enthalpies are off by 7 kJ/mol on average (8%) in 27 cases with no transition metal, which passed, and by 20 (24%) in 14 with one, which missed. Its 16 rates of abstraction are off threefold on average, which passed. Its 12 other rates are off twentyfold, and their changes between like cases by 106%, which missed. The worst are its only two of transition metals: Ti(NMe2)4 with NH3 is ten million times too slow, for no known reason, and Fe(CO)4 with H2, which changes spin, 20,000 times too fast. Its 20 activation energies are off by 7 kJ/mol (42%), which missed. In that order CCSD(T), which lacks that Ti case, is off by 6%, 16%, elevenfold, eightfold and 21%. Four more cases have no calculated rate. Nearly all the rates are of silanes and germanes, and none is of Mo, W, Ru, Rh or Ir, nor of an exchange between centres, a silylation, an addition to an oxo or a transfer of O.", "In 47 random cases with a rate, most of them small, a separate search from other random starts gave one over ten times higher in 1 (2%), by 300,000 times, and over ten times lower in 2.", "DFT refines only the potential's lowest saddle for a stage, unless that fails. "], "molecules": {"Ga(C2H5)3": {"spin": "singlet", "reacting_bonds": ["Ga–C 1.98 Å, order 1.01"], "charges_e": ["Ga +0.50"], "dipole_D": 0.0, "symmetry_number": 3}, "CH3OH": {"spin": "singlet", "reacting_bonds": ["H–O 0.96 Å, order 0.98"], "dipole_D": 1.78, "symmetry_number": 1}, "Ga(C2H5)2(CH3O)": {"spin": "singlet", "reacting_bonds": ["Ga–O 1.80 Å, order 1.03"], "charges_e": ["Ga +0.55"], "dipole_D": 1.67, "symmetry_number": 1}, "C2H6": {"spin": "singlet", "reacting_bonds": ["H–C 1.10 Å, order 0.98"], "dipole_D": 0.0, "symmetry_number": 6}}, "reaction_enthalpy_at_298_K_kJ_mol": {"ωB97M-V": -92.5, "PW6B95-D3(BJ)": -96.7, "PBE0-D3(BJ)": -89.3, "r²SCAN-D4": -99.9, "CCSD(T)": -92.2, "range": "10.6 kJ/mol, 11% of their mean size", "signs": "agree"}, "of_which_zero_point_kJ_mol": 2.9, "reaction_entropy_at_298_K_J_mol_K": -7.5, "ωB97M-V_reaction_free_energy_at_1_bar_kJ_mol": {"100 °C": -89.7, "200 °C": -88.8, "300 °C": -87.8, "400 °C": -86.7}, "paths": [{"whole_spin": "singlet", "tries": 208, "path": "The lowest found. A lower one may exist.", "stages": [{"saddle_between": "the reactants' complex and the products' complex, by descents on the potential, whose saddle is like this one", "imaginary_mode_cm-1": "1379i", "enthalpy_over_the_free_reactants_at_298_K_kJ_mol": {"ωB97M-V": 29.8, "PW6B95-D3(BJ)": 31.3, "PBE0-D3(BJ)": 22.8, "r²SCAN-D4": 11.0, "range": "20.3 kJ/mol, 86% of their mean size", "signs": "agree"}, "of_which_zero_point_kJ_mol": -2.8, "entropy_at_298_K_J_mol_K": -170.6, "parting": ["Ga–C 2.21 Å, order 0.57", "H–O 1.21 Å, order 0.46"], "forming": ["Ga–O 2.01 Å, order 0.48", "H–C 1.45 Å, order 0.39"], "other_bonds_between_the_two": ["Ga–H 1.85 Å, order 0.12"], "charge_on_the_first_reactants_atoms_e": 0.05, "structure_Å": "Ga 0.00 0.00 0.00; C -0.93 1.67 -0.45; H -0.21 2.37 -0.91; H -1.70 1.49 -1.22; C -1.57 2.32 0.79; H -2.07 3.27 0.56; H -0.82 2.53 1.57; H -2.33 1.66 1.25; C -1.52 -1.53 0.48; H -1.44 -1.05 1.47; H -1.29 -2.59 0.70; C -2.96 -1.37 -0.04; H -3.10 -1.91 -1.00; H -3.20 -0.31 -0.24; H -3.71 -1.75 0.66; C 1.59 -0.28 1.12; H 1.45 0.23 2.09; H 2.44 0.24 0.63; C 1.93 -1.76 1.32; H 1.12 -2.29 1.85; H 2.08 -2.27 0.36; H 2.85 -1.90 1.92; C -0.43 -0.91 -2.81; H -0.45 -1.78 -3.48; H 0.17 -0.12 -3.29; H -1.47 -0.53 -2.71; O 0.12 -1.27 -1.56; H -0.69 -1.56 -0.71"}], "lowest_complexes_found": [{"what": "the reactants' complex", "enthalpy_over_the_free_reactants_at_298_K_kJ_mol": {"ωB97M-V": -53.9, "PW6B95-D3(BJ)": -47.6, "PBE0-D3(BJ)": -48.0, "r²SCAN-D4": -54.1, "range": "6.5 kJ/mol, 13% of their mean size", "signs": "agree"}, "entropy_at_298_K_J_mol_K": -157.1, "parting": ["Ga–C 1.99 Å, order 1.01", "H–O 0.97 Å, order 0.94"], "forming": ["Ga–O 2.21 Å, order 0.27", "H–C 3.10 Å, order 0.00"], "charge_on_the_first_reactants_atoms_e": -0.22}]}], "rates": {"°C": [100, 200, 300, 400], "log10_rate_constant_cm3_per_molecule_and_s": {"ωB97M-V": [-18.9, -18.1, -17.4, -17.0], "PW6B95-D3(BJ)": [-19.1, -18.2, -17.6, -17.1], "PBE0-D3(BJ)": [-18.0, -17.3, -16.8, -16.4], "r²SCAN-D4": [-16.4, -16.1, -15.8, -15.5], "range": [2.7, 2.1, 1.8, 1.6]}, "ωB97M-V_log10_chance_per_collision": [-9.6, -8.8, -8.2, -7.7], "ωB97M-V_limited_at_300_°C_by": "a saddle", "ωB97M-V_tunnelling_factor_at_the_highest_saddle": [3.6, 2.2, 1.7, 1.5]}, "run_times": ["search over shapes, conformers and spins, with the learned potential OrbMol-v2, 4 runs (6 to 22 atoms): 12 to 72 s each on 4 vCPUs (AMD EPYC, Intel Xeon).", "ωB97X-D3(BJ) relaxations and vibrations, and single points in four functionals, in PySCF, 2 runs (20 to 22 atoms): 920 to 993 s each on 8 vCPUs (AMD EPYC).", "ωB97X-D3(BJ) relaxations and vibrations, and single points in four functionals, in PySCF, 2 runs (6 to 8 atoms): 31 to 34 s each on 4 vCPUs (AMD EPYC).", "search for a reaction's path, with the learned potential OrbMol-v2, 2 runs (28 atoms): 1,369 to 1,599 s each on 16 vCPUs (AMD EPYC).", "ωB97X-D3(BJ) saddle search and vibrations, and single points in four functionals, in PySCF (28 atoms): 2,737 s on 8 vCPUs (AMD EPYC).", "ωB97X-D3(BJ) relaxation of a complex, its vibrations, and single points in four functionals, in PySCF (28 atoms): 2,621 s on 8 vCPUs (Intel Xeon).", "CCSD(T) in a triple-zeta basis, and MP2 in that and a quadruple-zeta one, in PySCF, 2 runs (20 to 22 atoms): 3,369 to 4,328 s each on 32 vCPUs (AMD EPYC).", "CCSD(T) in a triple-zeta basis, and MP2 in that and a quadruple-zeta one, in PySCF, 2 runs (6 to 8 atoms): 21 to 32 s each on 4 vCPUs (AMD EPYC, Intel Xeon)."]}